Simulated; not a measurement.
{"material": "P6/mmm ThNi₂(10-11) on I4/mmm Sr₂ZnN₂(110)", "family": "metals on semiconductors and insulators", "design": {"substrate": "Sr2ZnN2", "film": "ThNi2", "fit": 1}, "method": "One abrupt interface between two stoichiometric slabs in vacuum, at 0 K, with the film strained to the substrate. Indices are on the axes of each space group's standard setting. Each crystal was relaxed beforehand in r²SCAN+rVV10 in VASP. The learned potential PET-MAD ranked its faces and endings, and with D3 chose the arrangement, and but for magnetic metals and some other magnets set the film's thinning and inner displacements and each slab's far face, which DFT holds as they are. r²SCAN+rVV10 in our DFT code (PAW, 480 eV, dipole correction) relaxed up to 6 Å on each side of the interface, and the same atoms of each slab alone, for up to three pairs of endings. The values are those of the pair with the highest work of separation less the cost of its two cuts, which is the potential's less what the bare slabs gain in DFT. Band edges are those of the unstrained bulk crystals in HSE06, plus any spin–orbit shift from r²SCAN in VASP, lined up by the atoms' potentials in each slab's middle, and followed to the interface along any field there.", "check_against_measurements": {"summary": "The barriers were compared with published measurements on 249 pairs, whatever face was measured and with a pair's two barriers related by its measured gap, and were 0.45 eV off for electrons and 0.53 for holes (root mean square), with the largest misses on wide gaps. Their differences between two substrates under one metal beat predicting none, though for electrons only narrowly without the gaps of over 5 eV, but those between two metals on one substrate didn't: they were 0.44 eV off against 0.38, though 70% of those measured at 0.2 eV or more had the right sign. The works were compared with those of 62 pairs, mostly from liquid drops on ceramics or glass and then raised by 28% (the median by which the solid metals' calculated surface energies exceed their liquids' measured surface tensions), and were 0.76 J/m² too high on average, most of all on nitrides, SiC and diamond, and their differences were worse than predicting none (1.04 against 0.54 J/m²). The dipole is unchecked. Where two metals' barriers were calculated to differ by 0.65 eV or more, the measured difference was typically a third of that, so a ranking of metals is the calculation's, and may not hold in real contacts. The 25 electron barriers that were calculated at 0.6 eV or less, with 1.5 eV or more for holes, were 0.5 eV too low on average. About a fifth of the library was added after this comparison: most of its magnets, ordered alloys and semimetals, every crystal of over 24 atoms, and those with Pr, Nd or a noble gas. Eleven electron barriers with those metals, seven of them Cr's, were then 0.77 eV off, or 0.43 without Cr on BN, which was 2.2 eV too low. Three more were stopped unfinished.", "properties": {"electron barrier": {"bar": "missed, with an error in a change of substrate of 0.63 eV, against a bar of 0.40 and 1.31 for predicting no change", "least_change_taken_as_resolved": "0.65 eV"}, "hole barrier": {"bar": "missed, with an error in a change of substrate of 0.80 eV, against a bar of 0.40 and 1.71 for predicting no change", "least_change_taken_as_resolved": "0.8 eV"}}, "failed": {"a barrier's change between two metals on one substrate": "an error of 0.44 eV, against a bar of 0.40 and 0.38 for predicting no change", "work of separation": "an error in a change of 1.04 J/m², against a bar of 0.45 and 0.54 for predicting no change"}}, "known_limit": "Against measurements of liquid metals on crystals with a gap, this method's works of separation did worse than predicting no change. They are those of ideal, clean faces, and can be many times the measured ones, above all on diamond, SiC and nitrides. Our DFT code often warns that a k-mesh, which is shifted off Γ, lacks the crystal's symmetry. For 107 bulk crystals with that warning, the HSE06 gaps were within 0.1 eV of VASP's. Its effect on the slabs is untested.", "warnings": ["Nothing tests how far the two crystals would react in time, or whether this interface could be grown. Other faces, endings or oxygen contents can give very different values."], "caution": "Some of these results are doubtful; see the notes after them.", "substrate": {"formula": "Sr2ZnN2", "space_group": "I4/mmm", "lattice_lengths_A": [3.841, 3.841, 12.784], "face": "(110)", "cells_in_the_ending": 1, "outer_planes_before_relaxing": "Sr₂ZnN₂, Sr₂ZnN₂ at 2.7 Å", "on_the_relaxed_bare_face": "each element's outermost atom lies at a depth of 0.0 Å for Zn, 0.0 Å for Sr and 0.1 Å for N", "hse06_gap_eV": 1.62, "r2scan_rvv10_gap_without_spin_orbit_coupling_eV": 1.08, "spin_orbit_coupling_included": true, "bare_ionisation_energy_eV": 3.82, "bare_electron_affinity_eV": 2.2}, "film": {"formula": "ThNi2", "space_group": "P6/mmm", "lattice_lengths_A": [4.066, 4.066, 3.759], "face": "(10-11)", "cells_in_the_ending": 1, "outer_planes_before_relaxing": "Ni, Th at 0.4 Å, Ni at 0.9 Å, Ni at 2.6 Å", "on_the_relaxed_bare_face": "each element's outermost atom lies at a depth of 0.0 Å for Th and 0.3 Å for Ni", "note": "The lattice lengths are the unstrained crystal's, and the bare levels the strained film's.", "bare_work_function_eV": 3.25}, "fit": "5 cells of ThNi₂(10-11) on 3 of Sr₂ZnN₂(110), with [2-1-1-3] along [1-10], in 104.2 Å² and 210 atoms; the film is strained by +2.5% and −2.9% in the plane and −0.1% along its normal", "values": {"electron_barrier_eV": -0.01, "hole_barrier_eV": 1.63, "work_of_separation_J_per_m2": 1.71, "shortest_distance_across_A": 1.87, "interface_dipole_eV": 1.07}, "standard_errors": {"electron_barrier_eV": 0.2, "hole_barrier_eV": 0.2, "interface_dipole_eV": 0.2}, "definitions": {"electron_barrier_eV": "The substrate's conduction edge less the Fermi level.", "hole_barrier_eV": "The Fermi level less the substrate's valence edge.", "work_of_separation_J_per_m2": "The energy to part the interface into two relaxed slabs, with the film still strained.", "shortest_distance_across_A": "The shortest distance between an atom of the substrate and one of the film.", "interface_dipole_eV": "How far joining raises the film's levels against the substrate's, from where a common vacuum level puts them.", "standard_errors": "Rough allowances for tied endings, a field in a slab, charge in r²SCAN's bands or a semimetal's gap on the k-mesh. They aren't statistical, and leave out the method's own error."}, "search": ["the learned potential PET-MAD, with D3's dispersion, relaxed 32 placings, and has a work of separation of 1.81 J/m² for this one", "Sr₂ZnN₂ ends, before relaxing and in one cell of its face, in Sr₂ZnN₂, Sr₂ZnN₂ at 2.7 Å", "ThNi₂ ends, before relaxing and in one cell of its face, in Ni, Th at 0.4 Å, Ni at 0.9 Å, Ni at 2.6 Å"], "other_endings": [], "bonding": "shortest distance across 1.87 Å (Ni–N, the film's atom first); contacts within 1.17 times their covalent radii and 0.7 Å of both atoms' shortest: Ni–N 1.0 per nm² at 1.87 Å, Th–N 4.8 per nm² at 2.39–2.50 Å, Ni–Sr 10.6 per nm² at 2.93–3.70 Å, Th–Zn 2.9 per nm² at 2.99–3.08 Å", "structure": {"cell_A": [[5.432, 0.0, 0.0], [-2.716, 19.176, 0.0], [0.0, 0.0, 48.0]], "symbols": "Sr Sr Zn N N Sr Sr Zn N N Sr Sr Zn N N Sr Sr Zn N N Sr Sr Zn N N Sr Sr Zn N N Sr Sr Zn N N Sr Sr Zn N N Sr Sr Zn N N Sr Sr Zn N N Sr Sr Zn N N Sr Sr Zn N N Sr Sr Zn N N Sr Sr Zn N N Sr Sr Zn N N Sr Sr Zn N N Sr Sr Zn N N Sr Sr Zn N N Sr Sr Zn N N Sr Sr Zn N N Sr Sr Zn N N Sr Sr Zn N N Sr Sr Zn N N Sr Sr Zn N N Sr Sr Zn N N Sr Sr Zn N N Sr Sr Zn N N Ni Th Ni Ni Th Ni Ni Th Ni Ni Th Ni Ni Th Ni Ni Th Ni Ni Th Ni Ni Th Ni Ni Th Ni Ni Th Ni Ni Th Ni Ni Th Ni Ni Th Ni Ni Th Ni Ni Th Ni Ni Th Ni Ni Th Ni Ni Th Ni Ni Th Ni Ni Th Ni Ni Th Ni Ni Th Ni Ni Th Ni Ni Th Ni Ni Th Ni", "substrate_atoms": 135, "positions_from_the_learned_potential_A": [[0.0, 4.3, 6.75], [2.72, 2.09, 6.75], [2.71, 19.17, 6.69], [-0.0, 1.82, 6.8], [2.7, 4.57, 6.8], [2.71, 4.38, 9.43], [-0.0, 2.02, 9.43], [-0.0, 19.18, 9.39], [2.71, 1.82, 9.39], [-0.01, 4.57, 9.39], [0.0, 4.37, 12.13], [2.72, 2.02, 12.13], [5.43, 0.0, 12.13], [0.0, 1.83, 12.13], [2.72, 4.57, 12.13], [2.72, 4.37, 14.84], [0.0, 2.02, 14.84], [2.72, 0.0, 14.84], [2.72, 1.83, 14.84], [0.0, 4.57, 14.84], [0.0, 4.37, 17.56], [2.72, 2.02, 17.56], [0.0, 0.0, 17.56], [0.0, 1.83, 17.56], [2.72, 4.57, 17.56], [2.72, 4.37, 20.27], [0.0, 2.02, 20.27], [2.72, 0.0, 20.27], [2.72, 1.83, 20.27], [0.0, 4.57, 20.27], [0.0, 4.37, 22.99], [2.72, 2.02, 22.99], [0.0, 0.0, 22.99], [0.0, 1.83, 22.99], [2.72, 4.57, 22.99], [2.68, 4.35, 25.61], [0.0, 2.04, 25.58], [-0.0, 19.15, 25.67], [2.73, 1.8, 25.65], [-0.05, 4.62, 25.72], [-0.13, 4.36, 28.3], [2.75, 1.85, 28.21], [0.02, 0.07, 28.12], [0.07, 1.89, 28.17], [2.58, 4.37, 28.56], [2.72, 10.69, 6.75], [0.0, 8.48, 6.75], [2.71, 6.39, 6.69], [2.71, 8.21, 6.8], [-0.01, 10.96, 6.8], [-0.0, 10.77, 9.43], [2.72, 8.41, 9.43], [-0.0, 6.39, 9.39], [-0.0, 8.21, 9.39], [2.71, 10.96, 9.39], [2.72, 10.76, 12.13], [0.0, 8.41, 12.13], [2.72, 6.39, 12.13], [2.72, 8.22, 12.13], [0.0, 10.96, 12.13], [0.0, 10.76, 14.84], [2.72, 8.41, 14.84], [0.0, 6.39, 14.84], [0.0, 8.22, 14.84], [2.72, 10.96, 14.84], [2.72, 10.76, 17.56], [0.0, 8.41, 17.56], [2.72, 6.39, 17.56], [2.72, 8.22, 17.56], [0.0, 10.96, 17.56], [0.0, 10.76, 20.27], [2.72, 8.41, 20.27], [0.0, 6.39, 20.27], [0.0, 8.22, 20.27], [2.72, 10.96, 20.27], [2.72, 10.76, 22.99], [0.0, 8.41, 22.99], [2.72, 6.39, 22.99], [2.72, 8.22, 22.99], [0.0, 10.96, 22.99], [-0.03, 10.78, 25.68], [2.72, 8.4, 25.67], [-0.01, 6.44, 25.76], [0.02, 8.28, 25.83], [2.66, 10.95, 25.83], [2.57, 10.75, 28.39], [0.06, 8.36, 28.46], [2.67, 6.2, 28.41], [2.82, 8.02, 28.67], [-0.23, 11.01, 28.79], [0.0, 17.09, 6.75], [2.72, 14.88, 6.75], [-0.0, 12.78, 6.69], [-0.0, 14.6, 6.8], [2.7, 17.35, 6.8], [2.71, 17.16, 9.43], [-0.0, 14.8, 9.43], [2.71, 12.78, 9.39], [2.71, 14.6, 9.39], [-0.01, 17.35, 9.39], [0.0, 17.15, 12.13], [2.72, 14.81, 12.13], [0.0, 12.78, 12.13], [0.0, 14.61, 12.13], [2.72, 17.35, 12.13], [2.72, 17.15, 14.84], [0.0, 14.81, 14.84], [2.72, 12.78, 14.84], [2.72, 14.61, 14.84], [0.0, 17.35, 14.84], [0.0, 17.15, 17.56], [2.72, 14.81, 17.56], [0.0, 12.78, 17.56], [0.0, 14.61, 17.56], [2.72, 17.35, 17.56], [2.72, 17.15, 20.27], [0.0, 14.81, 20.27], [2.72, 12.78, 20.27], [2.72, 14.61, 20.27], [0.0, 17.35, 20.27], [0.0, 17.15, 22.99], [2.72, 14.81, 22.99], [0.0, 12.78, 22.99], [0.0, 14.61, 22.99], [2.72, 17.35, 22.99], [2.72, 17.16, 25.61], [0.06, 14.8, 25.65], [2.73, 12.78, 25.78], [2.8, 14.61, 25.79], [-0.02, 17.31, 25.76], [-0.03, 17.24, 28.37], [2.93, 14.92, 28.34], [0.04, 12.89, 28.75], [0.33, 14.74, 28.73], [2.63, 17.47, 28.6], [2.65, 11.98, 41.31], [1.68, 14.66, 41.19], [-1.07, 13.51, 40.87], [0.47, 12.91, 39.22], [3.1, 11.82, 38.63], [1.91, 14.57, 38.3], [3.35, 13.97, 36.56], [0.58, 12.87, 36.15], [3.23, 11.76, 35.73], [-0.72, 11.19, 34.05], [3.45, 13.91, 33.65], [0.7, 12.82, 33.13], [2.12, 12.28, 31.34], [-0.62, 11.09, 31.12], [-1.74, 13.92, 31.01], [-1.15, 15.81, 41.31], [-2.12, 18.49, 41.19], [0.56, 17.35, 40.87], [2.1, 16.75, 39.22], [-0.7, 15.65, 38.63], [-1.9, 18.4, 38.3], [-0.45, 17.81, 36.56], [2.21, 16.7, 36.15], [-0.57, 15.6, 35.73], [0.84, 15.03, 33.99], [-0.27, 17.84, 33.68], [2.37, 16.72, 33.35], [-1.44, 16.23, 31.62], [0.82, 14.9, 31.08], [-0.3, 18.63, 31.17], [3.2, 0.47, 41.31], [2.23, 3.15, 41.19], [4.91, 2.01, 40.87], [1.02, 1.41, 39.22], [3.65, 0.31, 38.63], [2.45, 3.06, 38.3], [3.89, 2.47, 36.56], [1.12, 1.36, 36.15], [3.77, 0.26, 35.73], [2.68, 19.07, 33.94], [3.87, 2.3, 33.75], [1.19, 1.41, 32.28], [3.51, 1.55, 31.21], [2.48, 18.33, 30.93], [0.14, 1.81, 30.05], [-0.6, 4.31, 41.31], [3.86, 6.98, 41.19], [1.1, 5.84, 40.87], [2.65, 5.24, 39.22], [-0.16, 4.15, 38.63], [4.08, 6.9, 38.3], [0.09, 6.3, 36.56], [2.75, 5.2, 36.15], [-0.03, 4.09, 35.73], [1.31, 3.42, 33.79], [0.39, 6.18, 33.63], [3.34, 5.06, 33.0], [-0.36, 3.47, 31.74], [2.27, 3.97, 30.89], [-0.32, 5.81, 31.1], [1.02, 8.14, 41.31], [0.05, 10.82, 41.19], [2.73, 9.68, 40.87], [-1.16, 9.08, 39.22], [1.47, 7.98, 38.63], [0.28, 10.73, 38.3], [1.72, 10.14, 36.56], [-1.05, 9.03, 36.15], [1.6, 7.93, 35.73], [3.07, 7.21, 34.04], [1.85, 10.08, 33.76], [-0.94, 8.96, 33.3], [0.36, 8.14, 31.53], [3.0, 7.58, 31.06], [1.92, 9.97, 31.2]], "relaxed_positions_A": [[0.0, 4.3, 6.75], [2.72, 2.09, 6.75], [2.71, 19.17, 6.69], [-0.0, 1.82, 6.8], [2.7, 4.57, 6.8], [2.71, 4.38, 9.43], [-0.0, 2.02, 9.43], [-0.0, 19.18, 9.39], [2.71, 1.82, 9.39], [-0.01, 4.57, 9.39], [0.0, 4.37, 12.13], [2.72, 2.02, 12.13], [5.43, 0.0, 12.13], [0.0, 1.83, 12.13], [2.72, 4.57, 12.13], [2.72, 4.37, 14.84], [0.0, 2.02, 14.84], [2.72, 0.0, 14.84], [2.72, 1.83, 14.84], [0.0, 4.57, 14.84], [0.0, 4.37, 17.56], [2.72, 2.02, 17.56], [0.0, 0.0, 17.56], [0.0, 1.83, 17.56], [2.72, 4.57, 17.56], [2.72, 4.37, 20.27], [0.0, 2.02, 20.27], [2.72, 0.0, 20.27], [2.72, 1.83, 20.27], [0.0, 4.57, 20.27], [0.0, 4.37, 22.99], [2.72, 2.02, 22.99], [0.0, 0.0, 22.99], [0.0, 1.83, 22.99], [2.72, 4.57, 22.99], [2.67, 4.36, 25.65], [0.01, 2.04, 25.6], [-0.01, 19.14, 25.66], [2.74, 1.8, 25.61], [-0.05, 4.61, 25.68], [-0.15, 4.38, 28.32], [2.76, 1.84, 28.22], [0.04, 0.07, 28.08], [0.07, 1.9, 28.18], [2.56, 4.35, 28.54], [2.72, 10.69, 6.75], [0.0, 8.48, 6.75], [2.71, 6.39, 6.69], [2.71, 8.21, 6.8], [-0.01, 10.96, 6.8], [-0.0, 10.77, 9.43], [2.72, 8.41, 9.43], [-0.0, 6.39, 9.39], [-0.0, 8.21, 9.39], [2.71, 10.96, 9.39], [2.72, 10.76, 12.13], [0.0, 8.41, 12.13], [2.72, 6.39, 12.13], [2.72, 8.22, 12.13], [0.0, 10.96, 12.13], [0.0, 10.76, 14.84], [2.72, 8.41, 14.84], [0.0, 6.39, 14.84], [0.0, 8.22, 14.84], [2.72, 10.96, 14.84], [2.72, 10.76, 17.56], [0.0, 8.41, 17.56], [2.72, 6.39, 17.56], [2.72, 8.22, 17.56], [0.0, 10.96, 17.56], [0.0, 10.76, 20.27], [2.72, 8.41, 20.27], [0.0, 6.39, 20.27], [0.0, 8.22, 20.27], [2.72, 10.96, 20.27], [2.72, 10.76, 22.99], [0.0, 8.41, 22.99], [2.72, 6.39, 22.99], [2.72, 8.22, 22.99], [0.0, 10.96, 22.99], [-0.04, 10.78, 25.73], [2.72, 8.38, 25.72], [-0.01, 6.44, 25.76], [0.02, 8.28, 25.78], [2.66, 10.95, 25.78], [2.56, 10.79, 28.42], [0.05, 8.36, 28.48], [2.64, 6.2, 28.32], [2.82, 8.03, 28.67], [-0.22, 11.03, 28.71], [0.0, 17.09, 6.75], [2.72, 14.88, 6.75], [-0.0, 12.78, 6.69], [-0.0, 14.6, 6.8], [2.7, 17.35, 6.8], [2.71, 17.16, 9.43], [-0.0, 14.8, 9.43], [2.71, 12.78, 9.39], [2.71, 14.6, 9.39], [-0.01, 17.35, 9.39], [0.0, 17.15, 12.13], [2.72, 14.81, 12.13], [0.0, 12.78, 12.13], [0.0, 14.61, 12.13], [2.72, 17.35, 12.13], [2.72, 17.15, 14.84], [0.0, 14.81, 14.84], [2.72, 12.78, 14.84], [2.72, 14.61, 14.84], [0.0, 17.35, 14.84], [0.0, 17.15, 17.56], [2.72, 14.81, 17.56], [0.0, 12.78, 17.56], [0.0, 14.61, 17.56], [2.72, 17.35, 17.56], [2.72, 17.15, 20.27], [0.0, 14.81, 20.27], [2.72, 12.78, 20.27], [2.72, 14.61, 20.27], [0.0, 17.35, 20.27], [0.0, 17.15, 22.99], [2.72, 14.81, 22.99], [0.0, 12.78, 22.99], [0.0, 14.61, 22.99], [2.72, 17.35, 22.99], [2.72, 17.18, 25.64], [0.07, 14.79, 25.7], [2.73, 12.78, 25.77], [2.8, 14.62, 25.73], [-0.01, 17.3, 25.71], [-0.02, 17.24, 28.38], [2.93, 14.93, 28.33], [0.02, 12.89, 28.65], [0.34, 14.74, 28.65], [2.61, 17.48, 28.6], [2.63, 11.96, 41.34], [1.66, 14.64, 41.22], [-1.09, 13.5, 40.91], [0.45, 12.9, 39.26], [3.08, 11.8, 38.67], [1.89, 14.55, 38.34], [3.33, 13.96, 36.6], [0.56, 12.86, 36.18], [3.21, 11.75, 35.77], [-0.74, 11.19, 34.09], [3.45, 13.93, 33.63], [0.7, 12.83, 33.2], [2.14, 12.24, 31.38], [-0.6, 11.12, 31.09], [-1.79, 13.96, 31.0], [-1.17, 15.8, 41.34], [-2.14, 18.48, 41.22], [0.54, 17.34, 40.91], [2.08, 16.73, 39.26], [-0.72, 15.64, 38.67], [-1.92, 18.39, 38.34], [-0.47, 17.8, 36.6], [2.19, 16.69, 36.18], [-0.59, 15.59, 35.77], [0.87, 15.03, 34.04], [-0.29, 17.81, 33.68], [2.39, 16.72, 33.34], [-1.37, 16.29, 31.55], [0.81, 14.87, 31.05], [-0.27, 18.64, 31.17], [3.18, 0.46, 41.34], [2.2, 3.14, 41.22], [4.88, 2.0, 40.91], [0.99, 1.39, 39.26], [3.63, 0.3, 38.67], [2.43, 3.05, 38.34], [3.87, 2.46, 36.6], [1.1, 1.35, 36.18], [3.75, 0.25, 35.77], [2.71, 19.07, 34.0], [3.92, 2.27, 33.71], [1.24, 1.4, 32.34], [3.51, 1.57, 31.18], [2.5, 18.37, 30.93], [0.2, 1.78, 30.04], [-0.63, 4.29, 41.34], [3.83, 6.97, 41.22], [1.08, 5.83, 40.91], [2.62, 5.23, 39.26], [-0.18, 4.13, 38.67], [4.06, 6.88, 38.34], [0.07, 6.29, 36.6], [2.73, 5.19, 36.18], [-0.05, 4.08, 35.77], [1.34, 3.45, 33.83], [0.34, 6.16, 33.63], [3.32, 5.06, 32.99], [-0.38, 3.47, 31.72], [2.23, 3.97, 30.87], [-0.3, 5.79, 31.11], [1.0, 8.13, 41.34], [0.03, 10.81, 41.22], [2.71, 9.67, 40.91], [-1.18, 9.06, 39.26], [1.45, 7.97, 38.67], [0.26, 10.72, 38.34], [1.7, 10.13, 36.6], [-1.07, 9.02, 36.18], [1.58, 7.92, 35.77], [3.04, 7.19, 34.06], [1.82, 10.06, 33.76], [-0.99, 8.97, 33.3], [0.34, 8.12, 31.56], [2.99, 7.53, 31.03], [1.94, 9.91, 31.21]], "largest_force_eV_per_A": 0.064}, "notes_on_the_results": {"warnings": ["The Fermi level has reached r²SCAN's own conduction band, whose carriers hold it back, so the barriers are less sure. The edges are read just behind the relaxed atoms.", "A negative barrier's size isn't reliable, since the edges were corrected after the charge had settled, and the k-mesh misses the band's extremum. It means that there is little or no barrier, and that the other is about the gap.", "The joined cell has rearranged, moving an atom of Ni in ThNi₂ by 1.6 Å, and another search could end elsewhere.", "Alone, the slab of ThNi₂ has rearranged, moving an atom of Ni by 2.0 Å. Its bare levels are that slab's, and the work is measured against it."]}, "run_times": ["structure search with the learned potential PET-MAD and D3 (210 atoms): 491 s on 16 vCPUs (AMD EPYC).", "r²SCAN+rVV10 potentials and edges of a bulk crystal in our DFT code (5 atoms): 4 s on 16 vCPUs (AMD EPYC).", "HSE06 band edges of a bulk crystal in our DFT code (5 atoms): 6 s on 16 vCPUs (AMD EPYC).", "r²SCAN+rVV10 relaxation of a slab in our DFT code, 3 runs (75 to 210 atoms): 300 to 2,958 s each on 16 vCPUs (AMD EPYC, Intel Xeon).", "r²SCAN+rVV10 single point of a slab in our DFT code (210 atoms): 468 s on 60 vCPUs (AMD EPYC).", "r²SCAN+rVV10 single point of a slab in our DFT code, 2 runs (75 to 135 atoms): 218 to 281 s each on 16 vCPUs (Intel Xeon)."]}